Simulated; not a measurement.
{"property": "nucleation of a metal on a surface: a small cluster, flat against heaped", "metal": "Bi", "atoms": 4, "substrate": "Rh(111)", "series": ["Bi clusters on Rh(111), by the number of atoms", "Clusters of 4 atoms on Rh(111), by the metal", "Clusters of 4 Bi atoms, by the substrate"], "slab": "The slab was cut from the bulk crystal, and its lowest 32 atoms are held. Its cell has 64 atoms.", "method": "Plane-wave PAW DFT, with a dipole correction, a 3×3 k-mesh and 0.15 eV of Gaussian smearing, from which the energies are extrapolated to none. PBEsol (cutoff 420 eV) chose the structures. r²SCAN+rVV10 (450 eV) and RPBE (420 eV) relaxed those again wherever they give a value, with no wider search. Each of these has its own lattice constant. In the DFT code each final energy had a search for lower electronic states with collinear spins, which doesn't try every magnetic order. There is no spin–orbit, zero-point or thermal term, and no vibrations were calculated. The free atom is in each method's lowest state, which needn't be the real atom's.", "search": "The learned potentials PET-MAD-S v1.6.0 and PET-OMat-S v1.0.0 (with D3) relaxed 200 random, grown and altered starts, and any that split or came within 4.3 Å of its periodic image was dropped. PBEsol at 420 eV on a 2×2 k-mesh shifted off Γ began to relax 11 of their low structures, and went on with 6, of which 4 had the full settings. A potential also chose some of the relaxations' steps, but every structure here ends on DFT's own forces (at most 0.06 eV/Å, or 0.08 in the other relaxed methods).", "definitions": "A cluster is heaped if an atom sits on top of others, or stands over 1.2 Å above one and clearly further from the slab, so an upright one counts. Any other is called flat, and can be tilted, puckered or even three-dimensional. Either may be a saddle. One under which a bond of the slab has parted counts apart, as reacted. Reactions, alloying and defects weren't searched for. But for their difference, the energies are of the lower of flat and heaped, and a positive binding is a gain.", "known_errors": "This method missed our own marks against measurements. In r²SCAN+rVV10, dimers' binding on metals had a median error of 47% (0.09 eV; always guessing the measured median gives 34%), too strong in 6 of 14, with the right sign in 10 of 11 changes over 0.1 eV. Lone atoms' binding, nearly all on metals, had a median error of 26% (0.53 eV; always guessing the measured median gives 15%), too strong in 21 of 26, with the right sign in 48 of 62 changes over 0.1 eV. Whether the flat cluster of six is the lower gave the observed wetting in 50 of 59 pairs, and wrongly said 'wets' in 9 and 'does not wet' in 0, while guessing that metals alone are wetted gets 50. No nitride, silica or passivated face was among these. A search of twice the effort from another seed, on 25 random pairs of this sort, ended over 0.1 eV lower for 8 of 129 structures and as much higher for 1 (by at most 1.2 eV, or 11% of that one's binding against free atoms). It found 6 forms that the first hadn't, and missed 3. With a denser mesh (and a metal one layer thicker) or a wider sheet, the binding per atom of 12 clusters of four against free atoms moved by at most 0.09 eV (2%). Heaped less flat moved by at most 0.11 eV (10% of its mean size), but for one case whose new search missed the lowest heap, by 2.0 eV.", "doubts": ["Some of these results are doubtful; see the notes after them."], "energies_eV": {"heaped less flat, for the whole cluster (positive if flat is lower)": {"PBEsol": 3.38, "r²SCAN+rVV10": 3.58, "RPBE": 2.92}, "binding per atom, against lone adatoms": {"PBEsol": -0.02, "r²SCAN+rVV10": -0.01, "RPBE": -0.04}, "binding of the last atom, against a lone adatom": {"PBEsol": -0.09}, "binding per atom, against free atoms": {"PBEsol": 4.63, "r²SCAN+rVV10": 4.32, "RPBE": 3.59}, "binding against two clusters, of 2 and 2 atoms": {"PBEsol": -0.14, "r²SCAN+rVV10": -0.1, "RPBE": -0.17}}, "agreement_on_the_sign": {"heaped less flat, for the whole cluster (positive if flat is lower)": "all 3 methods agree", "binding per atom, against lone adatoms": "too close to tell, as a value is within 0.04 eV of zero"}, "structures_in_PBEsol": {"surface_cell_ang": [[10.69, 0.0], [5.35, 9.26]], "flat": {"shape": "planar", "raised_atoms": 0, "distances_between_neighbours_ang": [3.3, 3.47, 3.69], "each_atom's_nearest_in_the_slab_ang": ["Rh 2.64, Rh 2.66, Rh 2.74", "Rh 2.62, Rh 2.67, Rh 2.78", "Rh 2.62, Rh 2.64, Rh 2.81", "Rh 2.63, Rh 2.64, Rh 2.73"], "heights_over_the_clean_slab's_highest_atom_but_H_ang": [2.22, 2.24, 2.21, 2.22], "largest_move_of_a_slab_atom_but_H_ang": 0.15, "bader_charge_e": 1.51, "atoms'_Hirshfeld_moments_muB": [0.0, 0.0, 0.0, 0.0], "moment_of_the_cell_muB": 0.0, "work_function_eV": 4.12, "binding_within_the_cluster_lifted_off_and_frozen_eV": 3.61, "binding_of_that_frozen_cluster_to_the_slab_eV": 14.9, "distance_to_its_periodic_image_ang": 4.6, "atoms_from_its_middle_ang": ["Bi -0.31 1.53 0.00", "Bi 1.15 -1.86 0.02", "Bi -0.58 -4.67 -0.01", "Bi -0.26 5.00 -0.01"], "nearest_slab_atoms_ang": ["Rh -0.26 -6.06 -2.21", "Rh 2.45 -1.33 -2.20", "Rh 1.09 5.61 -2.18", "Rh -1.66 0.95 -2.18", "Rh -1.66 -3.64 -2.19", "Rh -1.64 5.60 -2.18", "Rh 1.10 0.96 -2.18", "Rh -0.32 -1.34 -2.15", "Rh -0.27 3.27 -2.11", "Rh 1.07 -3.69 -2.07"]}, "heaped": {"shape": "three-dimensional", "raised_atoms": 1, "distances_between_neighbours_ang": [3.07, 3.08, 3.08, 3.43, 3.43, 3.44], "each_atom's_nearest_in_the_slab_ang": ["Rh 2.62, Rh 2.78, Rh 2.78", "Rh 2.62, Rh 2.78, Rh 2.78", "Rh 2.62, Rh 2.78, Rh 2.78", "Rh 4.72"], "heights_over_the_clean_slab's_highest_atom_but_H_ang": [2.29, 2.29, 2.29, 4.64], "largest_move_of_a_slab_atom_but_H_ang": 0.19, "bader_charge_e": 1.13, "atoms'_Hirshfeld_moments_muB": [0.0, 0.0, 0.0, 0.0], "moment_of_the_cell_muB": 0.0, "work_function_eV": 4.08, "binding_within_the_cluster_lifted_off_and_frozen_eV": 8.4, "binding_of_that_frozen_cluster_to_the_slab_eV": 6.73, "distance_to_its_periodic_image_ang": 7.3, "atoms_from_its_middle_ang": ["Bi 1.72 0.98 -0.59", "Bi -1.71 1.00 -0.59", "Bi 0.00 -1.98 -0.59", "Bi -0.01 0.00 1.76"], "nearest_slab_atoms_ang": ["Rh -2.75 1.59 -2.92", "Rh 0.00 -3.18 -2.92", "Rh 2.75 1.59 -2.92", "Rh 1.37 -0.79 -2.69", "Rh 0.00 1.59 -2.69", "Rh -1.37 -0.79 -2.69"]}}, "lone_adatom": {"binding_against_the_free_atom_eV": {"PBEsol": 4.65, "r²SCAN+rVV10": 4.34, "RPBE": 3.63}, "in_PBEsol": {"each_atom's_nearest_in_the_slab_ang": ["Rh 2.65, Rh 2.65, Rh 2.65"], "heights_over_the_clean_slab's_highest_atom_but_H_ang": [2.17], "largest_move_of_a_slab_atom_but_H_ang": 0.06, "bader_charge_e": 0.48, "atoms'_Hirshfeld_moments_muB": [0.0], "moment_of_the_cell_muB": 0.0, "work_function_eV": 4.81}}, "free_atom's_unpaired_electrons": {"PBEsol": 3.0, "r²SCAN+rVV10": 3.0, "RPBE": 3.0}, "clean_slab_in_PBEsol": {"work_function_eV": 5.29}, "other_runs": "Those of the lone adatom, the clean slab and the other references are in this pair's record of two atoms, and each smaller cluster's in its own.", "notes_on_the_results": {"doubts": ["With 4 Bi a learned potential gave a lower structure that came too near its periodic image, such as an endless chain, so a larger cell may hold a lower and longer shape.", "The program questioned the state or energy of the flat cluster of 3 in r²SCAN+rVV10 (unconfirmed_state) and the flat cluster in r²SCAN+rVV10 (unconfirmed_state).", "The clean slab is magnetic in r²SCAN+rVV10, which may be an artefact, and the energies there include whatever of that magnetism the metal quenches."]}, "run_times": ["search for a cluster's structures on the learned potential PET-MAD-S v1.6.0 (68 atoms): 400 s on 8 vCPUs (Intel Xeon).", "search for a cluster's structures on the learned potential PET-OMat-S v1.0.0 (68 atoms): 335 s on 8 vCPUs (AMD EPYC).", "PBEsol points of a first look at a cluster (first steps chosen on PET-MAD-S v1.6.0, corrected to them), in the DFT code, 4 runs (68 atoms): 17 to 18 s each on one H100.", "PBEsol points of a first look at a cluster (first steps chosen on PET-OMat-S v1.0.0, corrected to them), in the DFT code, 7 runs (68 atoms): 15 to 23 s each on one H100.", "PBEsol points that relax a cluster, with the search for lower states (first steps chosen on PET-MAD-S v1.6.0, corrected to them), in the DFT code, 2 runs (68 atoms): 39 to 42 s each on one H100.", "PBEsol points that relax a cluster, with the search for lower states (first steps chosen on PET-OMat-S v1.0.0, corrected to them), in the DFT code, 2 runs (68 atoms): 26 to 39 s each on one H100.", "r²SCAN+rVV10 points that relax a cluster, with the search for lower states (first steps chosen on PET-MAD-S v1.6.0, corrected to them), in the DFT code (68 atoms): 98 s on one H100.", "RPBE points that relax a cluster, with the search for lower states (first steps chosen on PET-MAD-S v1.6.0, corrected to them), in the DFT code (68 atoms): 40 s on one H100.", "PBEsol single points of a cluster lifted off its slab, with the search for lower states, in the DFT code, 2 runs (4 atoms): 9 s each on one H100.", "r²SCAN+rVV10 points that relax a cluster, with the search for lower states (first steps chosen on PET-OMat-S v1.0.0, corrected to them), in the DFT code (68 atoms): 43 s on one H100.", "RPBE points that relax a cluster, with the search for lower states (first steps chosen on PET-OMat-S v1.0.0, corrected to them), in the DFT code (68 atoms): 27 s on one H100."]}